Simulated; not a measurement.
{"series": "Thermal ALD on Al₃Ti(110) with AlH(CH3)2", "what_changes": "the metal's precursor", "about": "These values are gathered from the members' own records, and the series may have further members that aren't given here. A pair of members is compared in the methods that have both. The methods disagree on it if two put it in opposite orders, each by more than any stated margin, and it's otherwise too close to tell if one is within that margin. Signs are counted likewise. A percentage is null where the mean size is within the margin. Agreement between methods doesn't show that they're right.", "quantities": [{"quantity": "the lowest temperature at which the precursor by itself goes on depositing its metal, or a carbide, nitride, oxide or phosphide of it, in K", "methods_and_checks": ["Our own mean-field simulations of thermal ALD on one face of the film, every 25 °C from 50 to 650 °C, with rate constants from plane-wave DFT: rev-vdW-DF2's structures and vibrations, and each functional's single points. Doses are 10 Pa of the precursor for 2 s and 100 Pa of each co-reactant for 10 s. optB88-vdW is close kin to rev-vdW-DF2, and RPBE has no dispersion, which can give a molecule a false barrier to landing. The model has only the film's own surface and buries free carbon only where a quantity says so, so it can miss the decomposition that ends a real window. It assumes that by-products never return, so that an uphill cycle can run, that a dose of Si or B limits itself, and that just one layer of a compound film can react in a cycle, and mixes freely. It also assumes that H and a co-reactant's own species don't crowd the precursor's, though in DFT's layers they do. Many windows rest on that, so a note gives rev-vdW-DF2's value with shared crowding where it differs. Each cycle has its own list of steps, whose choice can change a carbon-bearing precursor's growth hundreds of times, and decide whether there is any. A full layer can jam, since a step's products need their whole size in it, which can give a false lack of growth. Growth can be very sensitive to those sizes: making one residue 7% smaller cut one cycle's a hundredfold, and giving fragments that differ only in H their own sizes, in place of one, moved some onsets by over 200 K, in several functionals alike. Growth counts as the film's where it's near its composition, the precursor doesn't go on depositing with its residues, and no one foreign solid stays favoured, with over one atom a nm² of its foreign elements on the face, through all the doses (in unlimited growth, the precursor's) of the last cycle, or of most of the last ones where they swing. One usually is after some dose, so a real film may be impure. Growth doesn't count as self-limited where a longer dose of the precursor, or of a co-reactant with Al or Zn, was found to raise the deposit steeply, to several layers. All four functionals put every checked deposition from a halide, a carbonyl or RuO4 too far uphill, by about half of its enthalpy's mean size, so a lack of growth, or etching, may be false even where they agree. This model missed our pass mark against published processes (70% of each outcome right, and temperatures within 50 K, better than guessing their median and 75% in order). So did an earlier version, whose cases guided its changes. It ran at its own doses, on flat faces, and is fitted to no case, but wasn't built blind to any. Growth counted, self-limited or not, at any temperature that the paper tried, unless one foreign solid stayed favoured. The figures are rev-vdW-DF2's. Its new cases are too few for a pass. Of 6 processes that grew the metal, it grew it in 3, but all of those are just old cases with one more dose. In 6 that grew an oxide or a nitride, it grew no metal, but nothing else either. For 7 precursors, its temperatures of decomposition were a mean 219 K from the published ones (42% of the absolute temperature; +162 K with its sign), or 120 K (23%; +40 K) if their carbon can become graphite, against 85 K for guessing their median. Many of the published ones are only upper bounds, and one is disputed. On the old cases, which are no test of the changes, it grew the metal in 19 of the 24 that did (RPBE in 4, and rev-vdW-DF2 in 2 if every adsorbate crowds every other), and wrongly in 3 of the 11 that didn't. It was off by 78 K (16%; +58 K) in 18 lowest reported temperatures of growth, against 47 K for guessing, and by 267 K (50%; +255 K) in 8 of decomposition, or 126 K (24%; +37 K) with graphite, against 86 K. Temperatures outside 50 to 650 °C count as those ends, and without graphite 9 of the 15 precursors didn't decompose below 650 °C. Most of the processes that grew the metal burn the ligands of Ru, Rh or Ir, and none confirms the model's growth from a chloride, or of a silicide or an aluminide. The model also missed our pass mark on published processes for Co, Cu, Ni, Pt, W and four nitrides, with no silicide or aluminide among them. They were listed beforehand, but the model was then changed after runs on closely related cycles, and a few weren't calculated. In rev-vdW-DF2 it grew the metal in 13 of 15 that did (7 if every adsorbate crowds every other, and 4 in RPBE), though two of those were only a Cu precursor's own decomposition. The count stayed at 13 until more of nitrogen's steps were added, which made it 14, but that came after these results had been seen, so the gain is no test. It grew the metal in just 2 of 12 more that had been set aside as poorer tests. It grew a conducting nitride in 2 of 10 that did, and only from 450 °C. Of 28 that gave an oxide, another nitride or nothing, it wrongly grew the conductor in 11 (4 with that crowding), and nothing in 14. With O₂ or O₃ as the only co-reactant, all 12 processes of Co, Cu, Ni and W really gave oxides, but it gave the metal in 7. It was off by a mean 122 K (23% of the absolute temperature; +89 K with its sign) in 11 lowest reported temperatures of growth, most of all on the nitrides, against 79 K for guessing their median. In 11 temperatures of decomposition, many only bounds and none on Cu or Ni, it was off by 264 K (51%; +264 K), or 135 K (26%; +84 K) with graphite, against 66 K. Those figures count as 650 °C the 2 that didn't grow below that, and the 7 that didn't decompose (1 with graphite)."], "members": [{"member": "Ti(C6H6)2", "note": "No temperature can be given in rev-vdW-DF2, r²SCAN+rVV10, optB88-vdW and RPBE. The precursor's carbon has no sink in the model's main runs, so any that stays shuts the face, and limits the growth by assumption. A lack of deposition by the precursor alone, or a window's upper end, is therefore no sign that it's stable. Only bare C atoms and chains become graphite, so any other fragments can jam the face, and delay that by over 100 K."}, {"member": "Ti(CH3)2Cp2", "note": "No temperature can be given in rev-vdW-DF2, r²SCAN+rVV10, optB88-vdW and RPBE. The precursor's carbon has no sink in the model's main runs, so any that stays shuts the face, and limits the growth by assumption. A lack of deposition by the precursor alone, or a window's upper end, is therefore no sign that it's stable. In the other limit, if its carbon can also become graphite with no barrier, which may be too easy, the precursor alone first goes on depositing at 400 °C in rev-vdW-DF2. Only bare C atoms and chains become graphite, so any other fragments can jam the face, and delay that by over 100 K."}, {"member": "Ti(CH3)Cl3", "note": "With shared crowding, 448 K. Any metal from the precursor by itself grows at this compound face's rates, though it would soon cover the face, so such growth may be false. The precursor's carbon has no sink in the model's main runs, so any that stays shuts the face, and limits the growth by assumption. A lack of deposition by the precursor alone, or a window's upper end, is therefore no sign that it's stable. In the other limit, if its carbon can also become graphite with no barrier, which may be too easy, the precursor alone first goes on depositing at 125 °C in rev-vdW-DF2. Only bare C atoms and chains become graphite, so any other fragments can jam the face, and delay that by over 100 K. TiCl3 leaves as fast as its vapour pressure in the model allows at 200 to 225 °C in r²SCAN+rVV10; 225 °C in optB88-vdW. That rate is an upper bound, and the pressure can be several powers of ten off, so any etching, onset or end of growth there is unsure. Near or below the simulated amounts of C*, DFT's layers rebuild the face or react, so their saturation is unsure, and a real face may go on reacting.", "rev-vdW-DF2": 473.0, "r²SCAN+rVV10": 498.0, "RPBE": 423.0}, {"member": "Ti(CH3CH(CH3)O)4", "note": "No temperature can be given in rev-vdW-DF2, r²SCAN+rVV10, optB88-vdW and RPBE. The precursor's carbon has no sink in the model's main runs, so any that stays shuts the face, and limits the growth by assumption. A lack of deposition by the precursor alone, or a window's upper end, is therefore no sign that it's stable. In the other limit, if its carbon can also become graphite with no barrier, which may be too easy, the precursor alone still stops up to 650 °C in rev-vdW-DF2. Other residues, or fragments that don't reach bare C, can still shut the face, so that is no sign of stability either. Near or below the simulated amounts of O*, DFT's layers rebuild the face or react, so their saturation is unsure, and a real face may go on reacting."}, {"member": "Ti(N(CH3)2)2Cl2", "note": "No temperature can be given in RPBE. Any metal from the precursor by itself grows at this compound face's rates, though it would soon cover the face, so such growth may be false. The precursor's carbon has no sink in the model's main runs, so any that stays shuts the face, and limits the growth by assumption. A lack of deposition by the precursor alone, or a window's upper end, is therefore no sign that it's stable. In the other limit, if its carbon can also become graphite with no barrier, which may be too easy, the precursor alone first goes on depositing at 300 °C in rev-vdW-DF2. Only bare C atoms and chains become graphite, so any other fragments can jam the face, and delay that by over 100 K. Near or below the simulated amounts of C* and N*, DFT's layers rebuild the face or react, so their saturation is unsure, and a real face may go on reacting.", "rev-vdW-DF2": 598.0}, {"member": "Ti(N(CH3)2)3Cp", "note": "No temperature can be given in rev-vdW-DF2, r²SCAN+rVV10, optB88-vdW and RPBE. The precursor's carbon has no sink in the model's main runs, so any that stays shuts the face, and limits the growth by assumption. A lack of deposition by the precursor alone, or a window's upper end, is therefore no sign that it's stable. In the other limit, if its carbon can also become graphite with no barrier, which may be too easy, the precursor alone still stops up to 650 °C in rev-vdW-DF2. Other residues, or fragments that don't reach bare C, can still shut the face, so that is no sign of stability either."}, {"member": "Ti(N(CH3)2)4", "note": "No temperature can be given in rev-vdW-DF2, r²SCAN+rVV10, optB88-vdW and RPBE. The precursor's carbon has no sink in the model's main runs, so any that stays shuts the face, and limits the growth by assumption. A lack of deposition by the precursor alone, or a window's upper end, is therefore no sign that it's stable. Only bare C atoms and chains become graphite, so any other fragments can jam the face, and delay that by over 100 K. Near or below the simulated amounts of C* and N*, DFT's layers rebuild the face or react, so their saturation is unsure, and a real face may go on reacting."}, {"member": "TiBr4", "note": "TiBr3 leaves as fast as its vapour pressure in the model allows at 200 °C in r²SCAN+rVV10; 200 to 225 °C in optB88-vdW. That rate is an upper bound, and the pressure can be several powers of ten off, so any etching, onset or end of growth there is unsure."}, {"member": "TiCl4", "note": "TiCl3 leaves as fast as its vapour pressure in the model allows at 175 to 200 °C in rev-vdW-DF2; 200 °C in r²SCAN+rVV10; 225 °C in optB88-vdW. That rate is an upper bound, and the pressure can be several powers of ten off, so any etching, onset or end of growth there is unsure."}, {"member": "TiCpCl3", "note": "No temperature can be given in rev-vdW-DF2, r²SCAN+rVV10, optB88-vdW and RPBE. The precursor's carbon has no sink in the model's main runs, so any that stays shuts the face, and limits the growth by assumption. A lack of deposition by the precursor alone, or a window's upper end, is therefore no sign that it's stable. In the other limit, if its carbon can also become graphite with no barrier, which may be too easy, the precursor alone first goes on depositing at 350 °C in rev-vdW-DF2. Only bare C atoms and chains become graphite, so any other fragments can jam the face, and delay that by over 100 K."}, {"member": "TiF4", "note": "That rate is an upper bound, and the pressure can be several powers of ten off, so any etching, onset or end of growth there is unsure."}, {"member": "TiI4", "note": "TiI3 (which is assumed to be as volatile as TiBr3) leaves as fast as its vapour pressure in the model allows at 200 °C in r²SCAN+rVV10; 200 to 225 °C in optB88-vdW. That rate is an upper bound, and the pressure can be several powers of ten off, so any etching, onset or end of growth there is unsure."}]}, {"quantity": "the lowest temperature at which one dose of the precursor by itself leaves a C atom a nm² in broken ligands, in K", "methods_and_checks": ["Our own mean-field simulations of thermal ALD on one face of the film, every 25 °C from 50 to 650 °C, with rate constants from plane-wave DFT: rev-vdW-DF2's structures and vibrations, and each functional's single points. Doses are 10 Pa of the precursor for 2 s and 100 Pa of each co-reactant for 10 s. optB88-vdW is close kin to rev-vdW-DF2, and RPBE has no dispersion, which can give a molecule a false barrier to landing. The model has only the film's own surface and buries free carbon only where a quantity says so, so it can miss the decomposition that ends a real window. It assumes that by-products never return, so that an uphill cycle can run, that a dose of Si or B limits itself, and that just one layer of a compound film can react in a cycle, and mixes freely. It also assumes that H and a co-reactant's own species don't crowd the precursor's, though in DFT's layers they do. Many windows rest on that, so a note gives rev-vdW-DF2's value with shared crowding where it differs. Each cycle has its own list of steps, whose choice can change a carbon-bearing precursor's growth hundreds of times, and decide whether there is any. A full layer can jam, since a step's products need their whole size in it, which can give a false lack of growth. Growth can be very sensitive to those sizes: making one residue 7% smaller cut one cycle's a hundredfold, and giving fragments that differ only in H their own sizes, in place of one, moved some onsets by over 200 K, in several functionals alike. Growth counts as the film's where it's near its composition, the precursor doesn't go on depositing with its residues, and no one foreign solid stays favoured, with over one atom a nm² of its foreign elements on the face, through all the doses (in unlimited growth, the precursor's) of the last cycle, or of most of the last ones where they swing. One usually is after some dose, so a real film may be impure. Growth doesn't count as self-limited where a longer dose of the precursor, or of a co-reactant with Al or Zn, was found to raise the deposit steeply, to several layers. All four functionals put every checked deposition from a halide, a carbonyl or RuO4 too far uphill, by about half of its enthalpy's mean size, so a lack of growth, or etching, may be false even where they agree. This model missed our pass mark against published processes (70% of each outcome right, and temperatures within 50 K, better than guessing their median and 75% in order). So did an earlier version, whose cases guided its changes. It ran at its own doses, on flat faces, and is fitted to no case, but wasn't built blind to any. Growth counted, self-limited or not, at any temperature that the paper tried, unless one foreign solid stayed favoured. The figures are rev-vdW-DF2's. Its new cases are too few for a pass. Of 6 processes that grew the metal, it grew it in 3, but all of those are just old cases with one more dose. In 6 that grew an oxide or a nitride, it grew no metal, but nothing else either. For 7 precursors, its temperatures of decomposition were a mean 219 K from the published ones (42% of the absolute temperature; +162 K with its sign), or 120 K (23%; +40 K) if their carbon can become graphite, against 85 K for guessing their median. Many of the published ones are only upper bounds, and one is disputed. On the old cases, which are no test of the changes, it grew the metal in 19 of the 24 that did (RPBE in 4, and rev-vdW-DF2 in 2 if every adsorbate crowds every other), and wrongly in 3 of the 11 that didn't. It was off by 78 K (16%; +58 K) in 18 lowest reported temperatures of growth, against 47 K for guessing, and by 267 K (50%; +255 K) in 8 of decomposition, or 126 K (24%; +37 K) with graphite, against 86 K. Temperatures outside 50 to 650 °C count as those ends, and without graphite 9 of the 15 precursors didn't decompose below 650 °C. Most of the processes that grew the metal burn the ligands of Ru, Rh or Ir, and none confirms the model's growth from a chloride, or of a silicide or an aluminide. The model also missed our pass mark on published processes for Co, Cu, Ni, Pt, W and four nitrides, with no silicide or aluminide among them. They were listed beforehand, but the model was then changed after runs on closely related cycles, and a few weren't calculated. In rev-vdW-DF2 it grew the metal in 13 of 15 that did (7 if every adsorbate crowds every other, and 4 in RPBE), though two of those were only a Cu precursor's own decomposition. The count stayed at 13 until more of nitrogen's steps were added, which made it 14, but that came after these results had been seen, so the gain is no test. It grew the metal in just 2 of 12 more that had been set aside as poorer tests. It grew a conducting nitride in 2 of 10 that did, and only from 450 °C. Of 28 that gave an oxide, another nitride or nothing, it wrongly grew the conductor in 11 (4 with that crowding), and nothing in 14. With O₂ or O₃ as the only co-reactant, all 12 processes of Co, Cu, Ni and W really gave oxides, but it gave the metal in 7. It was off by a mean 122 K (23% of the absolute temperature; +89 K with its sign) in 11 lowest reported temperatures of growth, most of all on the nitrides, against 79 K for guessing their median. In 11 temperatures of decomposition, many only bounds and none on Cu or Ni, it was off by 264 K (51%; +264 K), or 135 K (26%; +84 K) with graphite, against 66 K. Those figures count as 650 °C the 2 that didn't grow below that, and the 7 that didn't decompose (1 with graphite)."], "members": [{"member": "Ti(C6H6)2", "note": "Perhaps lower in rev-vdW-DF2, r²SCAN+rVV10 and optB88-vdW. The precursor's carbon has no sink in the model's main runs, so any that stays shuts the face, and limits the growth by assumption. A lack of deposition by the precursor alone, or a window's upper end, is therefore no sign that it's stable. Only bare C atoms and chains become graphite, so any other fragments can jam the face, and delay that by over 100 K.", "rev-vdW-DF2": 323.0, "r²SCAN+rVV10": 323.0, "optB88-vdW": 323.0}, {"member": "Ti(CH3)2Cp2", "note": "Perhaps lower in rev-vdW-DF2 and r²SCAN+rVV10. The precursor's carbon has no sink in the model's main runs, so any that stays shuts the face, and limits the growth by assumption. A lack of deposition by the precursor alone, or a window's upper end, is therefore no sign that it's stable. In the other limit, if its carbon can also become graphite with no barrier, which may be too easy, the precursor alone first goes on depositing at 400 °C in rev-vdW-DF2. Only bare C atoms and chains become graphite, so any other fragments can jam the face, and delay that by over 100 K.", "rev-vdW-DF2": 323.0, "r²SCAN+rVV10": 323.0, "optB88-vdW": 348.0}, {"member": "Ti(CH3)Cl3", "note": "Any metal from the precursor by itself grows at this compound face's rates, though it would soon cover the face, so such growth may be false. The precursor's carbon has no sink in the model's main runs, so any that stays shuts the face, and limits the growth by assumption. A lack of deposition by the precursor alone, or a window's upper end, is therefore no sign that it's stable. In the other limit, if its carbon can also become graphite with no barrier, which may be too easy, the precursor alone first goes on depositing at 125 °C in rev-vdW-DF2. Only bare C atoms and chains become graphite, so any other fragments can jam the face, and delay that by over 100 K. TiCl3 leaves as fast as its vapour pressure in the model allows at 200 to 225 °C in r²SCAN+rVV10; 225 °C in optB88-vdW. That rate is an upper bound, and the pressure can be several powers of ten off, so any etching, onset or end of growth there is unsure. Near or below the simulated amounts of C*, DFT's layers rebuild the face or react, so their saturation is unsure, and a real face may go on reacting.", "rev-vdW-DF2": 398.0, "r²SCAN+rVV10": 398.0, "optB88-vdW": 423.0}, {"member": "Ti(CH3CH(CH3)O)4", "note": "Perhaps lower in rev-vdW-DF2 and optB88-vdW. The precursor's carbon has no sink in the model's main runs, so any that stays shuts the face, and limits the growth by assumption. A lack of deposition by the precursor alone, or a window's upper end, is therefore no sign that it's stable. In the other limit, if its carbon can also become graphite with no barrier, which may be too easy, the precursor alone still stops up to 650 °C in rev-vdW-DF2. Other residues, or fragments that don't reach bare C, can still shut the face, so that is no sign of stability either. Near or below the simulated amounts of O*, DFT's layers rebuild the face or react, so their saturation is unsure, and a real face may go on reacting.", "rev-vdW-DF2": 323.0, "r²SCAN+rVV10": 348.0, "optB88-vdW": 323.0}, {"member": "Ti(N(CH3)2)2Cl2", "note": "Perhaps lower in rev-vdW-DF2, r²SCAN+rVV10 and optB88-vdW. With shared crowding, 398 K. Any metal from the precursor by itself grows at this compound face's rates, though it would soon cover the face, so such growth may be false. The precursor's carbon has no sink in the model's main runs, so any that stays shuts the face, and limits the growth by assumption. A lack of deposition by the precursor alone, or a window's upper end, is therefore no sign that it's stable. In the other limit, if its carbon can also become graphite with no barrier, which may be too easy, the precursor alone first goes on depositing at 300 °C in rev-vdW-DF2. Only bare C atoms and chains become graphite, so any other fragments can jam the face, and delay that by over 100 K. Near or below the simulated amounts of C* and N*, DFT's layers rebuild the face or react, so their saturation is unsure, and a real face may go on reacting.", "rev-vdW-DF2": 323.0, "r²SCAN+rVV10": 323.0, "optB88-vdW": 323.0}, {"member": "Ti(N(CH3)2)3Cp", "note": "The precursor's carbon has no sink in the model's main runs, so any that stays shuts the face, and limits the growth by assumption. A lack of deposition by the precursor alone, or a window's upper end, is therefore no sign that it's stable. In the other limit, if its carbon can also become graphite with no barrier, which may be too easy, the precursor alone still stops up to 650 °C in rev-vdW-DF2. Other residues, or fragments that don't reach bare C, can still shut the face, so that is no sign of stability either.", "rev-vdW-DF2": 398.0, "r²SCAN+rVV10": 423.0, "optB88-vdW": 423.0}, {"member": "Ti(N(CH3)2)4", "note": "The precursor's carbon has no sink in the model's main runs, so any that stays shuts the face, and limits the growth by assumption. A lack of deposition by the precursor alone, or a window's upper end, is therefore no sign that it's stable. Only bare C atoms and chains become graphite, so any other fragments can jam the face, and delay that by over 100 K. Near or below the simulated amounts of C* and N*, DFT's layers rebuild the face or react, so their saturation is unsure, and a real face may go on reacting.", "rev-vdW-DF2": 373.0, "r²SCAN+rVV10": 398.0, "optB88-vdW": 373.0}, {"member": "TiCpCl3", "note": "The precursor's carbon has no sink in the model's main runs, so any that stays shuts the face, and limits the growth by assumption. A lack of deposition by the precursor alone, or a window's upper end, is therefore no sign that it's stable. In the other limit, if its carbon can also become graphite with no barrier, which may be too easy, the precursor alone first goes on depositing at 350 °C in rev-vdW-DF2. Only bare C atoms and chains become graphite, so any other fragments can jam the face, and delay that by over 100 K.", "rev-vdW-DF2": 498.0, "r²SCAN+rVV10": 573.0, "optB88-vdW": 548.0}], "agreement": {"margin": 25.0, "all methods": {"on_each_member's_sign": {"agree": 8, "disagree": 0}, "on_each_pair's_order": {"agree": 18, "disagree": 0, "too_close_to_tell": 10}}, "r²SCAN+rVV10 against rev-vdW-DF2": {"on_each_member's_sign": {"agree": 8, "disagree": 0}, "on_each_pair's_order": {"agree": 19, "disagree": 0, "too_close_to_tell": 9}, "mean_difference": 18.8, "mean_absolute_difference_as_percent_of_the_mean_size": 5.1, "mean_absolute_difference_in_changes_between_members_as_percent_of_their_mean_size": 40.0}, "optB88-vdW against rev-vdW-DF2": {"on_each_member's_sign": {"agree": 8, "disagree": 0}, "on_each_pair's_order": {"agree": 18, "disagree": 0, "too_close_to_tell": 10}, "mean_difference": 15.6, "mean_absolute_difference_as_percent_of_the_mean_size": 4.2, "mean_absolute_difference_in_changes_between_members_as_percent_of_their_mean_size": 30.7}}}, {"quantity": "the lowest temperature at which the precursor by itself goes on depositing if its carbon can also become graphite with no barrier, in K", "methods_and_checks": ["Our own mean-field simulations of thermal ALD on one face of the film, every 25 °C from 50 to 650 °C, with rate constants from plane-wave DFT: rev-vdW-DF2's structures and vibrations, and each functional's single points. Doses are 10 Pa of the precursor for 2 s and 100 Pa of each co-reactant for 10 s. optB88-vdW is close kin to rev-vdW-DF2, and RPBE has no dispersion, which can give a molecule a false barrier to landing. The model has only the film's own surface and buries free carbon only where a quantity says so, so it can miss the decomposition that ends a real window. It assumes that by-products never return, so that an uphill cycle can run, that a dose of Si or B limits itself, and that just one layer of a compound film can react in a cycle, and mixes freely. It also assumes that H and a co-reactant's own species don't crowd the precursor's, though in DFT's layers they do. Many windows rest on that, so a note gives rev-vdW-DF2's value with shared crowding where it differs. Each cycle has its own list of steps, whose choice can change a carbon-bearing precursor's growth hundreds of times, and decide whether there is any. A full layer can jam, since a step's products need their whole size in it, which can give a false lack of growth. Growth can be very sensitive to those sizes: making one residue 7% smaller cut one cycle's a hundredfold, and giving fragments that differ only in H their own sizes, in place of one, moved some onsets by over 200 K, in several functionals alike. Growth counts as the film's where it's near its composition, the precursor doesn't go on depositing with its residues, and no one foreign solid stays favoured, with over one atom a nm² of its foreign elements on the face, through all the doses (in unlimited growth, the precursor's) of the last cycle, or of most of the last ones where they swing. One usually is after some dose, so a real film may be impure. Growth doesn't count as self-limited where a longer dose of the precursor, or of a co-reactant with Al or Zn, was found to raise the deposit steeply, to several layers. All four functionals put every checked deposition from a halide, a carbonyl or RuO4 too far uphill, by about half of its enthalpy's mean size, so a lack of growth, or etching, may be false even where they agree. This model missed our pass mark against published processes (70% of each outcome right, and temperatures within 50 K, better than guessing their median and 75% in order). So did an earlier version, whose cases guided its changes. It ran at its own doses, on flat faces, and is fitted to no case, but wasn't built blind to any. Growth counted, self-limited or not, at any temperature that the paper tried, unless one foreign solid stayed favoured. The figures are rev-vdW-DF2's. Its new cases are too few for a pass. Of 6 processes that grew the metal, it grew it in 3, but all of those are just old cases with one more dose. In 6 that grew an oxide or a nitride, it grew no metal, but nothing else either. For 7 precursors, its temperatures of decomposition were a mean 219 K from the published ones (42% of the absolute temperature; +162 K with its sign), or 120 K (23%; +40 K) if their carbon can become graphite, against 85 K for guessing their median. Many of the published ones are only upper bounds, and one is disputed. On the old cases, which are no test of the changes, it grew the metal in 19 of the 24 that did (RPBE in 4, and rev-vdW-DF2 in 2 if every adsorbate crowds every other), and wrongly in 3 of the 11 that didn't. It was off by 78 K (16%; +58 K) in 18 lowest reported temperatures of growth, against 47 K for guessing, and by 267 K (50%; +255 K) in 8 of decomposition, or 126 K (24%; +37 K) with graphite, against 86 K. Temperatures outside 50 to 650 °C count as those ends, and without graphite 9 of the 15 precursors didn't decompose below 650 °C. Most of the processes that grew the metal burn the ligands of Ru, Rh or Ir, and none confirms the model's growth from a chloride, or of a silicide or an aluminide. The model also missed our pass mark on published processes for Co, Cu, Ni, Pt, W and four nitrides, with no silicide or aluminide among them. They were listed beforehand, but the model was then changed after runs on closely related cycles, and a few weren't calculated. In rev-vdW-DF2 it grew the metal in 13 of 15 that did (7 if every adsorbate crowds every other, and 4 in RPBE), though two of those were only a Cu precursor's own decomposition. The count stayed at 13 until more of nitrogen's steps were added, which made it 14, but that came after these results had been seen, so the gain is no test. It grew the metal in just 2 of 12 more that had been set aside as poorer tests. It grew a conducting nitride in 2 of 10 that did, and only from 450 °C. Of 28 that gave an oxide, another nitride or nothing, it wrongly grew the conductor in 11 (4 with that crowding), and nothing in 14. With O₂ or O₃ as the only co-reactant, all 12 processes of Co, Cu, Ni and W really gave oxides, but it gave the metal in 7. It was off by a mean 122 K (23% of the absolute temperature; +89 K with its sign) in 11 lowest reported temperatures of growth, most of all on the nitrides, against 79 K for guessing their median. In 11 temperatures of decomposition, many only bounds and none on Cu or Ni, it was off by 264 K (51%; +264 K), or 135 K (26%; +84 K) with graphite, against 66 K. Those figures count as 650 °C the 2 that didn't grow below that, and the 7 that didn't decompose (1 with graphite)."], "members": [{"member": "Ti(C6H6)2", "note": "No temperature can be given in RPBE. The precursor's carbon has no sink in the model's main runs, so any that stays shuts the face, and limits the growth by assumption. A lack of deposition by the precursor alone, or a window's upper end, is therefore no sign that it's stable. Only bare C atoms and chains become graphite, so any other fragments can jam the face, and delay that by over 100 K."}, {"member": "Ti(CH3)2Cp2", "note": "No temperature can be given in RPBE. The precursor's carbon has no sink in the model's main runs, so any that stays shuts the face, and limits the growth by assumption. A lack of deposition by the precursor alone, or a window's upper end, is therefore no sign that it's stable. In the other limit, if its carbon can also become graphite with no barrier, which may be too easy, the precursor alone first goes on depositing at 400 °C in rev-vdW-DF2. Only bare C atoms and chains become graphite, so any other fragments can jam the face, and delay that by over 100 K.", "rev-vdW-DF2": 673.0}, {"member": "Ti(CH3)Cl3", "note": "Any metal from the precursor by itself grows at this compound face's rates, though it would soon cover the face, so such growth may be false. The precursor's carbon has no sink in the model's main runs, so any that stays shuts the face, and limits the growth by assumption. A lack of deposition by the precursor alone, or a window's upper end, is therefore no sign that it's stable. In the other limit, if its carbon can also become graphite with no barrier, which may be too easy, the precursor alone first goes on depositing at 125 °C in rev-vdW-DF2. Only bare C atoms and chains become graphite, so any other fragments can jam the face, and delay that by over 100 K. TiCl3 leaves as fast as its vapour pressure in the model allows at 200 to 225 °C in r²SCAN+rVV10; 225 °C in optB88-vdW. That rate is an upper bound, and the pressure can be several powers of ten off, so any etching, onset or end of growth there is unsure. Near or below the simulated amounts of C*, DFT's layers rebuild the face or react, so their saturation is unsure, and a real face may go on reacting.", "rev-vdW-DF2": 398.0, "optB88-vdW": 398.0, "RPBE": 423.0}, {"member": "Ti(CH3CH(CH3)O)4", "note": "No temperature can be given in rev-vdW-DF2, r²SCAN+rVV10, optB88-vdW and RPBE. The precursor's carbon has no sink in the model's main runs, so any that stays shuts the face, and limits the growth by assumption. A lack of deposition by the precursor alone, or a window's upper end, is therefore no sign that it's stable. In the other limit, if its carbon can also become graphite with no barrier, which may be too easy, the precursor alone still stops up to 650 °C in rev-vdW-DF2. Other residues, or fragments that don't reach bare C, can still shut the face, so that is no sign of stability either. Near or below the simulated amounts of O*, DFT's layers rebuild the face or react, so their saturation is unsure, and a real face may go on reacting."}, {"member": "Ti(N(CH3)2)2Cl2", "note": "No temperature can be given in RPBE. Any metal from the precursor by itself grows at this compound face's rates, though it would soon cover the face, so such growth may be false. The precursor's carbon has no sink in the model's main runs, so any that stays shuts the face, and limits the growth by assumption. A lack of deposition by the precursor alone, or a window's upper end, is therefore no sign that it's stable. In the other limit, if its carbon can also become graphite with no barrier, which may be too easy, the precursor alone first goes on depositing at 300 °C in rev-vdW-DF2. Only bare C atoms and chains become graphite, so any other fragments can jam the face, and delay that by over 100 K. Near or below the simulated amounts of C* and N*, DFT's layers rebuild the face or react, so their saturation is unsure, and a real face may go on reacting.", "rev-vdW-DF2": 573.0, "optB88-vdW": 573.0}, {"member": "Ti(N(CH3)2)3Cp", "note": "No temperature can be given in rev-vdW-DF2, r²SCAN+rVV10, optB88-vdW and RPBE. The precursor's carbon has no sink in the model's main runs, so any that stays shuts the face, and limits the growth by assumption. A lack of deposition by the precursor alone, or a window's upper end, is therefore no sign that it's stable. In the other limit, if its carbon can also become graphite with no barrier, which may be too easy, the precursor alone still stops up to 650 °C in rev-vdW-DF2. Other residues, or fragments that don't reach bare C, can still shut the face, so that is no sign of stability either."}, {"member": "Ti(N(CH3)2)4", "note": "No temperature can be given in r²SCAN+rVV10 and RPBE. With shared crowding, none. The precursor's carbon has no sink in the model's main runs, so any that stays shuts the face, and limits the growth by assumption. A lack of deposition by the precursor alone, or a window's upper end, is therefore no sign that it's stable. Only bare C atoms and chains become graphite, so any other fragments can jam the face, and delay that by over 100 K. Near or below the simulated amounts of C* and N*, DFT's layers rebuild the face or react, so their saturation is unsure, and a real face may go on reacting."}, {"member": "TiCpCl3", "note": "No temperature can be given in RPBE. The precursor's carbon has no sink in the model's main runs, so any that stays shuts the face, and limits the growth by assumption. A lack of deposition by the precursor alone, or a window's upper end, is therefore no sign that it's stable. In the other limit, if its carbon can also become graphite with no barrier, which may be too easy, the precursor alone first goes on depositing at 350 °C in rev-vdW-DF2. Only bare C atoms and chains become graphite, so any other fragments can jam the face, and delay that by over 100 K."}]}, {"quantity": "the width of the film's window of self-limited growth up to 400 °C, in K (25 for each temperature in it)", "methods_and_checks": ["Our own mean-field simulations of thermal ALD on one face of the film, every 25 °C from 50 to 650 °C, with rate constants from plane-wave DFT: rev-vdW-DF2's structures and vibrations, and each functional's single points. Doses are 10 Pa of the precursor for 2 s and 100 Pa of each co-reactant for 10 s. optB88-vdW is close kin to rev-vdW-DF2, and RPBE has no dispersion, which can give a molecule a false barrier to landing. The model has only the film's own surface and buries free carbon only where a quantity says so, so it can miss the decomposition that ends a real window. It assumes that by-products never return, so that an uphill cycle can run, that a dose of Si or B limits itself, and that just one layer of a compound film can react in a cycle, and mixes freely. It also assumes that H and a co-reactant's own species don't crowd the precursor's, though in DFT's layers they do. Many windows rest on that, so a note gives rev-vdW-DF2's value with shared crowding where it differs. Each cycle has its own list of steps, whose choice can change a carbon-bearing precursor's growth hundreds of times, and decide whether there is any. A full layer can jam, since a step's products need their whole size in it, which can give a false lack of growth. Growth can be very sensitive to those sizes: making one residue 7% smaller cut one cycle's a hundredfold, and giving fragments that differ only in H their own sizes, in place of one, moved some onsets by over 200 K, in several functionals alike. Growth counts as the film's where it's near its composition, the precursor doesn't go on depositing with its residues, and no one foreign solid stays favoured, with over one atom a nm² of its foreign elements on the face, through all the doses (in unlimited growth, the precursor's) of the last cycle, or of most of the last ones where they swing. One usually is after some dose, so a real film may be impure. Growth doesn't count as self-limited where a longer dose of the precursor, or of a co-reactant with Al or Zn, was found to raise the deposit steeply, to several layers. All four functionals put every checked deposition from a halide, a carbonyl or RuO4 too far uphill, by about half of its enthalpy's mean size, so a lack of growth, or etching, may be false even where they agree. This model missed our pass mark against published processes (70% of each outcome right, and temperatures within 50 K, better than guessing their median and 75% in order). So did an earlier version, whose cases guided its changes. It ran at its own doses, on flat faces, and is fitted to no case, but wasn't built blind to any. Growth counted, self-limited or not, at any temperature that the paper tried, unless one foreign solid stayed favoured. The figures are rev-vdW-DF2's. Its new cases are too few for a pass. Of 6 processes that grew the metal, it grew it in 3, but all of those are just old cases with one more dose. In 6 that grew an oxide or a nitride, it grew no metal, but nothing else either. For 7 precursors, its temperatures of decomposition were a mean 219 K from the published ones (42% of the absolute temperature; +162 K with its sign), or 120 K (23%; +40 K) if their carbon can become graphite, against 85 K for guessing their median. Many of the published ones are only upper bounds, and one is disputed. On the old cases, which are no test of the changes, it grew the metal in 19 of the 24 that did (RPBE in 4, and rev-vdW-DF2 in 2 if every adsorbate crowds every other), and wrongly in 3 of the 11 that didn't. It was off by 78 K (16%; +58 K) in 18 lowest reported temperatures of growth, against 47 K for guessing, and by 267 K (50%; +255 K) in 8 of decomposition, or 126 K (24%; +37 K) with graphite, against 86 K. Temperatures outside 50 to 650 °C count as those ends, and without graphite 9 of the 15 precursors didn't decompose below 650 °C. Most of the processes that grew the metal burn the ligands of Ru, Rh or Ir, and none confirms the model's growth from a chloride, or of a silicide or an aluminide. The model also missed our pass mark on published processes for Co, Cu, Ni, Pt, W and four nitrides, with no silicide or aluminide among them. They were listed beforehand, but the model was then changed after runs on closely related cycles, and a few weren't calculated. In rev-vdW-DF2 it grew the metal in 13 of 15 that did (7 if every adsorbate crowds every other, and 4 in RPBE), though two of those were only a Cu precursor's own decomposition. The count stayed at 13 until more of nitrogen's steps were added, which made it 14, but that came after these results had been seen, so the gain is no test. It grew the metal in just 2 of 12 more that had been set aside as poorer tests. It grew a conducting nitride in 2 of 10 that did, and only from 450 °C. Of 28 that gave an oxide, another nitride or nothing, it wrongly grew the conductor in 11 (4 with that crowding), and nothing in 14. With O₂ or O₃ as the only co-reactant, all 12 processes of Co, Cu, Ni and W really gave oxides, but it gave the metal in 7. It was off by a mean 122 K (23% of the absolute temperature; +89 K with its sign) in 11 lowest reported temperatures of growth, most of all on the nitrides, against 79 K for guessing their median. In 11 temperatures of decomposition, many only bounds and none on Cu or Ni, it was off by 264 K (51%; +264 K), or 135 K (26%; +84 K) with graphite, against 66 K. Those figures count as 650 °C the 2 that didn't grow below that, and the 7 that didn't decompose (1 with graphite)."], "members": [{"member": "Ti(C6H6)2", "note": "The precursor's carbon has no sink in the model's main runs, so any that stays shuts the face, and limits the growth by assumption. A lack of deposition by the precursor alone, or a window's upper end, is therefore no sign that it's stable. Only bare C atoms and chains become graphite, so any other fragments can jam the face, and delay that by over 100 K. ", "rev-vdW-DF2": 0.0, "r²SCAN+rVV10": 0.0, "optB88-vdW": 0.0, "RPBE": 0.0}, {"member": "Ti(CH3)2Cp2", "note": "The precursor's carbon has no sink in the model's main runs, so any that stays shuts the face, and limits the growth by assumption. A lack of deposition by the precursor alone, or a window's upper end, is therefore no sign that it's stable. In the other limit, if its carbon can also become graphite with no barrier, which may be too easy, the precursor alone first goes on depositing at 400 °C in rev-vdW-DF2. Only bare C atoms and chains become graphite, so any other fragments can jam the face, and delay that by over 100 K.", "rev-vdW-DF2": 0.0, "r²SCAN+rVV10": 0.0, "optB88-vdW": 0.0, "RPBE": 0.0}, {"member": "Ti(CH3)Cl3", "note": "Any metal from the precursor by itself grows at this compound face's rates, though it would soon cover the face, so such growth may be false. The precursor's carbon has no sink in the model's main runs, so any that stays shuts the face, and limits the growth by assumption. A lack of deposition by the precursor alone, or a window's upper end, is therefore no sign that it's stable. In the other limit, if its carbon can also become graphite with no barrier, which may be too easy, the precursor alone first goes on depositing at 125 °C in rev-vdW-DF2. Only bare C atoms and chains become graphite, so any other fragments can jam the face, and delay that by over 100 K. TiCl3 leaves as fast as its vapour pressure in the model allows at 200 to 225 °C in r²SCAN+rVV10; 225 °C in optB88-vdW. That rate is an upper bound, and the pressure can be several powers of ten off, so any etching, onset or end of growth there is unsure. In rev-vdW-DF2 at 125 to 350 °C a dose converts or removes nearly all of the main solid in the one layer within reach, so with a deeper reach it might go on. Near or below the simulated amounts of C*, DFT's layers rebuild the face or react, so their saturation is unsure, and a real face may go on reacting.", "rev-vdW-DF2": 0.0, "r²SCAN+rVV10": 0.0, "optB88-vdW": 0.0, "RPBE": 0.0}, {"member": "Ti(CH3CH(CH3)O)4", "note": "The precursor's carbon has no sink in the model's main runs, so any that stays shuts the face, and limits the growth by assumption. A lack of deposition by the precursor alone, or a window's upper end, is therefore no sign that it's stable. In the other limit, if its carbon can also become graphite with no barrier, which may be too easy, the precursor alone still stops up to 650 °C in rev-vdW-DF2. Other residues, or fragments that don't reach bare C, can still shut the face, so that is no sign of stability either. Near or below the simulated amounts of O*, DFT's layers rebuild the face or react, so their saturation is unsure, and a real face may go on reacting.", "rev-vdW-DF2": 0.0, "r²SCAN+rVV10": 0.0, "optB88-vdW": 0.0, "RPBE": 0.0}, {"member": "Ti(N(CH3)2)2Cl2", "note": "Any metal from the precursor by itself grows at this compound face's rates, though it would soon cover the face, so such growth may be false. The precursor's carbon has no sink in the model's main runs, so any that stays shuts the face, and limits the growth by assumption. A lack of deposition by the precursor alone, or a window's upper end, is therefore no sign that it's stable. In the other limit, if its carbon can also become graphite with no barrier, which may be too easy, the precursor alone first goes on depositing at 300 °C in rev-vdW-DF2. Only bare C atoms and chains become graphite, so any other fragments can jam the face, and delay that by over 100 K. Near or below the simulated amounts of C* and N*, DFT's layers rebuild the face or react, so their saturation is unsure, and a real face may go on reacting.", "rev-vdW-DF2": 0.0, "r²SCAN+rVV10": 0.0, "optB88-vdW": 0.0, "RPBE": 0.0}, {"member": "Ti(N(CH3)2)3Cp", "note": "The precursor's carbon has no sink in the model's main runs, so any that stays shuts the face, and limits the growth by assumption. A lack of deposition by the precursor alone, or a window's upper end, is therefore no sign that it's stable. In the other limit, if its carbon can also become graphite with no barrier, which may be too easy, the precursor alone still stops up to 650 °C in rev-vdW-DF2. Other residues, or fragments that don't reach bare C, can still shut the face, so that is no sign of stability either.", "rev-vdW-DF2": 0.0, "r²SCAN+rVV10": 0.0, "optB88-vdW": 0.0, "RPBE": 0.0}, {"member": "Ti(N(CH3)2)4", "note": "The precursor's carbon has no sink in the model's main runs, so any that stays shuts the face, and limits the growth by assumption. A lack of deposition by the precursor alone, or a window's upper end, is therefore no sign that it's stable. Only bare C atoms and chains become graphite, so any other fragments can jam the face, and delay that by over 100 K. Near or below the simulated amounts of C* and N*, DFT's layers rebuild the face or react, so their saturation is unsure, and a real face may go on reacting.", "rev-vdW-DF2": 0.0, "r²SCAN+rVV10": 0.0, "optB88-vdW": 0.0, "RPBE": 0.0}, {"member": "TiBr4", "note": "TiBr3 leaves as fast as its vapour pressure in the model allows at 150 to 200 °C in rev-vdW-DF2; 200 to 275 °C in r²SCAN+rVV10; 200 to 275 °C in optB88-vdW. That rate is an upper bound, and the pressure can be several powers of ten off, so any etching, onset or end of growth there is unsure. In rev-vdW-DF2 at 275 to 350 °C a dose converts or removes nearly all of the main solid in the one layer within reach, so with a deeper reach it might go on. Near or below the simulated amounts of C*, DFT's layers rebuild the face or react, so their saturation is unsure, and a real face may go on reacting.", "rev-vdW-DF2": 0.0, "r²SCAN+rVV10": 0.0, "optB88-vdW": 0.0, "RPBE": 0.0}, {"member": "TiCl4", "note": "TiCl3 leaves as fast as its vapour pressure in the model allows at 175 to 225 °C in rev-vdW-DF2; 200 to 275 °C in r²SCAN+rVV10; 225 to 300 °C in optB88-vdW. That rate is an upper bound, and the pressure can be several powers of ten off, so any etching, onset or end of growth there is unsure. In rev-vdW-DF2 at 200 to 350 °C a dose converts or removes nearly all of the main solid in the one layer within reach, so with a deeper reach it might go on. Near or below the simulated amounts of C*, DFT's layers rebuild the face or react, so their saturation is unsure, and a real face may go on reacting.", "rev-vdW-DF2": 0.0, "r²SCAN+rVV10": 0.0, "optB88-vdW": 0.0, "RPBE": 0.0}, {"member": "TiCpCl3", "note": "The precursor's carbon has no sink in the model's main runs, so any that stays shuts the face, and limits the growth by assumption. A lack of deposition by the precursor alone, or a window's upper end, is therefore no sign that it's stable. In the other limit, if its carbon can also become graphite with no barrier, which may be too easy, the precursor alone first goes on depositing at 350 °C in rev-vdW-DF2. Only bare C atoms and chains become graphite, so any other fragments can jam the face, and delay that by over 100 K.", "rev-vdW-DF2": 0.0, "r²SCAN+rVV10": 0.0, "optB88-vdW": 0.0, "RPBE": 0.0}, {"member": "TiF4", "note": "That rate is an upper bound, and the pressure can be several powers of ten off, so any etching, onset or end of growth there is unsure. In rev-vdW-DF2 at 225 to 400 °C a dose converts or removes nearly all of the main solid in the one layer within reach, so with a deeper reach it might go on. Near or below the simulated amounts of C*, DFT's layers rebuild the face or react, so their saturation is unsure, and a real face may go on reacting.", "rev-vdW-DF2": 0.0, "r²SCAN+rVV10": 0.0, "optB88-vdW": 0.0, "RPBE": 0.0}, {"member": "TiI4", "note": "TiI3 (which is assumed to be as volatile as TiBr3) leaves as fast as its vapour pressure in the model allows at 200 to 275 °C in r²SCAN+rVV10; 200 to 225 °C in optB88-vdW. That rate is an upper bound, and the pressure can be several powers of ten off, so any etching, onset or end of growth there is unsure. In rev-vdW-DF2 at 200 to 400 °C a dose converts or removes nearly all of the main solid in the one layer within reach, so with a deeper reach it might go on. Near or below the simulated amounts of C*, DFT's layers rebuild the face or react, so their saturation is unsure, and a real face may go on reacting.", "rev-vdW-DF2": 0.0, "r²SCAN+rVV10": 0.0, "optB88-vdW": 0.0, "RPBE": 0.0}], "agreement": {"margin": 25.0, "all methods but RPBE": {"on_each_member's_sign": {"agree": 0, "disagree": 0, "too_close_to_tell": 12}, "on_each_pair's_order": {"agree": 0, "disagree": 0, "too_close_to_tell": 66}}, "all methods": {"on_each_member's_sign": {"agree": 0, "disagree": 0, "too_close_to_tell": 12}, "on_each_pair's_order": {"agree": 0, "disagree": 0, "too_close_to_tell": 66}}, "r²SCAN+rVV10 against rev-vdW-DF2": {"on_each_member's_sign": {"agree": 0, "disagree": 0, "too_close_to_tell": 12}, "on_each_pair's_order": {"agree": 0, "disagree": 0, "too_close_to_tell": 66}, "mean_difference": 0.0, "mean_absolute_difference_as_percent_of_the_mean_size": null, "mean_absolute_difference_in_changes_between_members_as_percent_of_their_mean_size": null}, "optB88-vdW against rev-vdW-DF2": {"on_each_member's_sign": {"agree": 0, "disagree": 0, "too_close_to_tell": 12}, "on_each_pair's_order": {"agree": 0, "disagree": 0, "too_close_to_tell": 66}, "mean_difference": 0.0, "mean_absolute_difference_as_percent_of_the_mean_size": null, "mean_absolute_difference_in_changes_between_members_as_percent_of_their_mean_size": null}, "RPBE against rev-vdW-DF2": {"on_each_member's_sign": {"agree": 0, "disagree": 0, "too_close_to_tell": 12}, "on_each_pair's_order": {"agree": 0, "disagree": 0, "too_close_to_tell": 66}, "mean_difference": 0.0, "mean_absolute_difference_as_percent_of_the_mean_size": null, "mean_absolute_difference_in_changes_between_members_as_percent_of_their_mean_size": null}}}]}